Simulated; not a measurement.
{"material": "I4₁22 CdAs₂(100) on R-3c InBO₃(10-14)", "family": "junctions of semiconductors and insulators", "design": {"substrate": "InBO3", "film": "CdAs2", "fit": 1}, "method": "One abrupt interface between two stoichiometric slabs in vacuum, at 0 K, with the film strained to the substrate. Indices are on the axes of each space group's standard setting. Each crystal was relaxed beforehand in r²SCAN+rVV10 in VASP. The learned potential PET-MAD ranked its faces and endings, and with D3 chose the arrangement, and but for magnetic metals and some other magnets set the film's thinning and inner displacements and each slab's far face, which DFT holds as they are. r²SCAN+rVV10 in our DFT code (PAW, 480 eV, dipole correction) relaxed up to 6 Å on each side of the interface, and the same atoms of each slab alone, for up to three pairs of endings. The values are those of the pair with the highest work of separation less the cost of its two cuts, which is the potential's less what the bare slabs gain in DFT. Band edges are those of the unstrained bulk crystals in HSE06, plus any spin–orbit shift from r²SCAN in VASP, lined up by the atoms' potentials in each slab's middle, and followed to the interface along any field there.", "check_against_measurements": {"summary": "The valence offsets were compared with published measurements on 103 pairs, whatever face was measured, and the conduction offsets on 40, many of them derived from measured gaps. They were 0.91 and 0.93 eV off (root mean square). Half of the valence offsets were within 0.38 eV, but 19 missed by over 1 eV, and the worst by 3.9 eV. Sorted afterwards, those with a face that is said to be made neutral by a partly filled plane, or with a warning of a field, did no better than predicting no change, and those with a gap of over 6 eV were about 1.2 eV off. The work and the dipole are unchecked. About a fifth of the library was added after this comparison: most of its magnets, ordered alloys and semimetals, every crystal of over 24 atoms, and those with Pr, Nd or a noble gas.", "properties": {"valence offset": {"bar": "missed, with a mean error in a change of 0.92 eV, against a bar of 0.35 and 1.76 for predicting no change", "least_change_taken_as_resolved": "0.95 eV"}, "conduction offset": {"bar": "missed, with a mean error in a change of 0.70 eV, against a bar of 0.35 and 1.42 for predicting no change", "least_change_taken_as_resolved": "0.95 eV"}}}, "known_limit": "Our DFT code often warns that a k-mesh, which is shifted off Γ, lacks the crystal's symmetry. For 107 bulk crystals with that warning, the HSE06 gaps were within 0.1 eV of VASP's. Its effect on the slabs is untested.", "warnings": ["Nothing tests how far the two crystals would react in time, or whether this interface could be grown. Other faces, endings or oxygen contents can give very different values."], "caution": "Some of these results are doubtful; see the notes after them.", "substrate": {"formula": "InBO3", "space_group": "R-3c", "lattice_lengths_A": [4.84, 4.84, 15.442], "face": "(10-14)", "cells_in_the_ending": 1, "outer_planes_before_relaxing": "O₂, In₂B₂O₂ at 0.8 Å, O₂ at 1.6 Å, O₂ at 2.8 Å", "on_the_relaxed_bare_face": "each element's outermost atom lies at a depth of 0.0 Å for O, 0.7 Å for B and 0.9 Å for In", "hse06_gap_eV": 4.76, "r2scan_rvv10_gap_without_spin_orbit_coupling_eV": 3.6, "spin_orbit_coupling_included": true, "bare_ionisation_energy_eV": 8.5, "bare_electron_affinity_eV": 3.74}, "film": {"formula": "CdAs2", "space_group": "I4_122", "lattice_lengths_A": [7.997, 7.997, 4.701], "face": "(100)", "cells_in_the_ending": 1, "outer_planes_before_relaxing": "Cd, As at 0.5 Å, As₂ at 2.0 Å (the cut goes through a plane of Cd₂, and leaves it partly filled, with Cd)", "on_the_relaxed_bare_face": "each element's outermost atom lies at a depth of 0.0 Å for As and 0.0 Å for Cd", "note": "The lattice lengths are the unstrained crystal's, and the bare levels the strained film's.", "hse06_gap_eV": 0.91, "r2scan_rvv10_gap_without_spin_orbit_coupling_eV": 0.6, "spin_orbit_coupling_included": true, "bare_ionisation_energy_eV": 4.61, "bare_electron_affinity_eV": 3.7}, "fit": "1 cell of CdAs₂(100) on 1 of InBO₃(10-14), with [001] along [1-210], in 36.8 Å² and 106 atoms; the film is strained by +2.9% and −5.0% in the plane and +1.1% along its normal", "values": {"valence_offset_eV": 3.42, "conduction_offset_eV": -0.43, "work_of_separation_J_per_m2": 0.72, "shortest_distance_across_A": 2.22, "interface_dipole_eV": -0.48, "alignment": "straddling (type I), with the lower conduction edge in CdAs₂ and the higher valence edge in CdAs₂"}, "standard_errors": {}, "definitions": {"valence_offset_eV": "The film's valence edge less the substrate's.", "conduction_offset_eV": "The film's conduction edge less the substrate's.", "work_of_separation_J_per_m2": "The energy to part the interface into two relaxed slabs, with the film still strained.", "shortest_distance_across_A": "The shortest distance between an atom of the substrate and one of the film.", "interface_dipole_eV": "How far joining raises the film's levels against the substrate's, from where a common vacuum level puts them."}, "search": ["the learned potential PET-MAD, with D3's dispersion, relaxed 32 placings, and has a work of separation of 0.84 J/m² for this one", "InBO₃ ends, before relaxing and in one cell of its face, in O₂, In₂B₂O₂ at 0.8 Å, O₂ at 1.6 Å, O₂ at 2.8 Å", "CdAs₂ ends, before relaxing and in one cell of its face, in Cd, As at 0.5 Å, As₂ at 2.0 Å (the cut goes through a plane of Cd₂, and leaves it partly filled, with Cd)", "CdAs₂ is chiral, and the search may have laid it in either hand"], "other_endings": [], "bonding": "shortest distance across 2.22 Å (Cd–O, the film's atom first); contacts within 1.17 times their covalent radii and 0.7 Å of both atoms' shortest: Cd–O 2.7 per nm² at 2.22 Å, As–In 2.7 per nm² at 2.91 Å", "structure": {"cell_A": [[4.84, 0.0, 0.0], [0.0, 7.598, 0.0], [0.0, 0.0, 57.6]], "symbols": "O O In In B B O O O O O O In In B B O O O O O O In In B B O O O O O O In In B B O O O O O O In In B B O O O O O O In In B B O O O O O O In In B B O O O O Cd As As As As Cd Cd As As As As Cd Cd As As As As Cd Cd As As As As Cd Cd As As As As Cd Cd As As As As Cd", "substrate_atoms": 70, "positions_from_the_learned_potential_A": [[1.65, 5.25, 6.74], [3.19, 1.44, 6.74], [4.78, 0.48, 7.62], [0.05, 4.28, 7.62], [2.48, 2.33, 7.46], [2.36, 6.13, 7.46], [1.08, 2.35, 7.43], [3.75, 6.15, 7.43], [3.12, 3.27, 8.3], [1.71, 7.07, 8.3], [4.14, 0.77, 9.64], [0.69, 4.57, 9.64], [2.44, 3.56, 10.37], [2.4, 7.36, 10.37], [4.84, 5.47, 10.41], [0.0, 1.67, 10.41], [3.46, 5.47, 10.37], [1.37, 1.68, 10.37], [0.68, 6.36, 11.2], [4.16, 2.56, 11.2], [1.73, 3.89, 12.42], [3.11, 0.09, 12.42], [0.0, 6.66, 13.22], [0.0, 2.86, 13.22], [2.42, 0.96, 13.22], [2.42, 4.76, 13.22], [1.04, 0.96, 13.22], [3.8, 4.76, 13.22], [3.11, 1.84, 14.03], [1.73, 5.64, 14.03], [4.15, 6.97, 15.26], [0.69, 3.17, 15.26], [2.42, 2.15, 16.06], [2.42, 5.95, 16.06], [0.0, 4.05, 16.06], [0.0, 0.25, 16.06], [3.46, 4.05, 16.06], [1.38, 0.25, 16.06], [0.69, 4.93, 16.87], [4.15, 1.13, 16.87], [1.73, 2.45, 18.09], [3.11, 6.25, 18.09], [0.0, 5.23, 18.9], [0.0, 1.43, 18.9], [2.42, 7.13, 18.9], [2.42, 3.33, 18.9], [1.04, 7.13, 18.9], [3.8, 3.33, 18.9], [3.11, 0.41, 19.71], [1.73, 4.21, 19.71], [4.18, 5.57, 20.96], [0.68, 1.7, 20.95], [2.43, 0.73, 21.74], [2.45, 4.54, 21.69], [0.01, 2.61, 21.72], [0.02, 6.43, 21.77], [3.47, 2.62, 21.78], [1.39, 6.43, 21.83], [0.72, 3.52, 22.47], [4.15, 7.31, 22.58], [1.76, 1.02, 23.87], [3.11, 4.81, 23.77], [0.05, 3.83, 24.44], [4.82, 0.09, 24.57], [2.48, 5.69, 24.62], [2.37, 2.01, 24.66], [1.1, 5.74, 24.74], [3.77, 1.99, 24.69], [3.25, 6.5, 25.42], [1.67, 2.92, 25.36], [3.56, 2.89, 50.72], [0.59, 4.65, 50.86], [4.09, 6.16, 49.46], [1.53, 3.11, 49.18], [2.88, 4.71, 47.88], [0.92, 6.55, 47.41], [4.57, 2.81, 47.08], [2.81, 0.78, 46.72], [1.62, 2.27, 45.24], [4.04, 6.9, 45.24], [0.4, 0.79, 43.74], [3.39, 2.69, 43.22], [2.25, 6.48, 43.22], [0.4, 4.58, 42.7], [4.04, 6.07, 41.2], [1.62, 3.1, 41.2], [2.82, 4.59, 39.69], [0.97, 6.49, 39.18], [4.67, 2.69, 39.18], [2.82, 0.78, 38.66], [1.62, 2.27, 37.16], [4.04, 6.9, 37.15], [0.4, 0.79, 35.65], [3.39, 2.69, 35.14], [2.25, 6.48, 35.14], [0.4, 4.58, 34.62], [4.04, 6.07, 33.12], [1.62, 3.1, 33.11], [2.83, 4.59, 31.64], [1.06, 6.59, 31.21], [4.73, 2.77, 30.91], [2.79, 0.9, 30.51], [1.63, 2.36, 28.92], [4.08, 6.88, 29.2], [0.28, 0.81, 27.6], [2.26, 6.8, 27.34]], "relaxed_positions_A": [[1.65, 5.25, 6.74], [3.19, 1.44, 6.74], [4.78, 0.48, 7.62], [0.05, 4.28, 7.62], [2.48, 2.33, 7.46], [2.36, 6.13, 7.46], [1.08, 2.35, 7.43], [3.75, 6.15, 7.43], [3.12, 3.27, 8.3], [1.71, 7.07, 8.3], [4.14, 0.77, 9.64], [0.69, 4.57, 9.64], [2.44, 3.56, 10.37], [2.4, 7.36, 10.37], [4.84, 5.47, 10.41], [0.0, 1.67, 10.41], [3.46, 5.47, 10.37], [1.37, 1.68, 10.37], [0.68, 6.36, 11.2], [4.16, 2.56, 11.2], [1.73, 3.89, 12.42], [3.11, 0.09, 12.42], [0.0, 6.66, 13.22], [0.0, 2.86, 13.22], [2.42, 0.96, 13.22], [2.42, 4.76, 13.22], [1.04, 0.96, 13.22], [3.8, 4.76, 13.22], [3.11, 1.84, 14.03], [1.73, 5.64, 14.03], [4.15, 6.97, 15.26], [0.69, 3.17, 15.26], [2.42, 2.15, 16.06], [2.42, 5.95, 16.06], [0.0, 4.05, 16.06], [0.0, 0.25, 16.06], [3.46, 4.05, 16.06], [1.38, 0.25, 16.06], [0.69, 4.93, 16.87], [4.15, 1.13, 16.87], [1.73, 2.45, 18.09], [3.11, 6.25, 18.09], [0.0, 5.23, 18.9], [0.0, 1.43, 18.9], [2.42, 7.13, 18.9], [2.42, 3.33, 18.9], [1.04, 7.13, 18.9], [3.8, 3.33, 18.9], [3.11, 0.41, 19.71], [1.73, 4.21, 19.71], [4.16, 5.58, 20.94], [0.7, 1.7, 20.92], [2.44, 0.71, 21.78], [2.45, 4.53, 21.71], [0.01, 2.61, 21.69], [0.01, 6.44, 21.78], [3.48, 2.61, 21.72], [1.39, 6.42, 21.78], [0.7, 3.52, 22.45], [4.17, 7.3, 22.6], [1.72, 1.03, 23.83], [3.11, 4.79, 23.74], [0.04, 3.8, 24.44], [4.83, 0.07, 24.68], [2.45, 5.66, 24.59], [2.36, 2.0, 24.61], [1.07, 5.7, 24.67], [3.75, 1.99, 24.61], [3.21, 6.48, 25.38], [1.67, 2.91, 25.33], [3.58, 2.86, 50.58], [0.61, 4.61, 50.72], [4.11, 6.12, 49.32], [1.55, 3.07, 49.04], [2.9, 4.67, 47.73], [0.94, 6.52, 47.26], [4.59, 2.77, 46.94], [2.84, 0.75, 46.58], [1.64, 2.24, 45.1], [4.06, 6.86, 45.1], [0.43, 0.76, 43.59], [3.41, 2.66, 43.08], [2.28, 6.45, 43.08], [0.43, 4.55, 42.56], [4.06, 6.04, 41.06], [1.64, 3.07, 41.05], [2.84, 4.55, 39.55], [0.99, 6.46, 39.03], [4.7, 2.65, 39.03], [2.85, 0.75, 38.51], [1.64, 2.24, 37.02], [4.06, 6.86, 37.01], [0.43, 0.76, 35.51], [3.41, 2.66, 34.99], [2.28, 6.45, 34.99], [0.43, 4.55, 34.47], [4.06, 6.04, 32.97], [1.64, 3.07, 32.97], [2.86, 4.55, 31.47], [1.09, 6.59, 31.15], [4.78, 2.74, 30.78], [2.81, 0.86, 30.39], [1.69, 2.35, 28.77], [4.11, 6.82, 29.06], [0.2, 0.86, 27.47], [2.19, 6.82, 27.33]], "largest_force_eV_per_A": 0.029}, "notes_on_the_results": {"warnings": ["CdAs₂'s bare levels, and so the dipole, are those of its partly filled plane, and may be far from a real surface's. So may the line-up, where the crystals hardly bond."]}, "run_times": ["structure search with the learned potential PET-MAD and D3 (106 atoms): 257 s on 16 vCPUs (AMD EPYC).", "r²SCAN+rVV10 potentials and edges of a bulk crystal in our DFT code, 2 runs (6 to 10 atoms): 7 s each on 16 vCPUs (AMD EPYC, Intel Xeon).", "HSE06 band edges of a bulk crystal in our DFT code, 2 runs (6 to 10 atoms): 9 to 24 s each on 16 vCPUs (AMD EPYC, Intel Xeon).", "r²SCAN+rVV10 relaxation of a slab in our DFT code, 3 runs (36 to 106 atoms): 71 to 676 s each on 16 vCPUs (Intel Xeon).", "r²SCAN+rVV10 single point of a slab in our DFT code, 3 runs (36 to 106 atoms): 39 to 592 s each on 16 vCPUs (Intel Xeon)."]}